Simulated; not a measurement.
{"material": "Pbcn Mo₂C(010) on F-43m CdS(110)", "family": "metals on semiconductors and insulators", "design": {"substrate": "CdS F-43m", "film": "Mo2C", "fit": 1}, "method": "One abrupt interface between two stoichiometric slabs in vacuum, at 0 K, with the film strained to the substrate. Indices are on the axes of each space group's standard setting. Each crystal was relaxed beforehand in r²SCAN+rVV10 in VASP. The learned potential PET-MAD ranked its faces and endings, and with D3 chose the arrangement, and but for magnetic metals and some other magnets set the film's thinning and inner displacements and each slab's far face, which DFT holds as they are. r²SCAN+rVV10 in our DFT code (PAW, 480 eV, dipole correction) relaxed up to 6 Å on each side of the interface, and the same atoms of each slab alone, for up to three pairs of endings. The values are those of the pair whose joined cell has the lowest energy in that DFT, once their unlike far faces are allowed for. The joined cells have the same atoms, and what one far face costs more than another is taken from single points of the same method, on slabs as wide as one repeat of the ending, which have those far faces, as the potential relaxed them, under the same top. Band edges are those of the unstrained bulk crystals in HSE06, plus any spin–orbit shift, lined up by the atoms' potentials in each slab's middle, and followed to the interface along any field there. The spin–orbit shifts of CdS are from r²SCAN in VASP.", "check_against_measurements": {"summary": "The barriers were compared with published measurements on 249 pairs, whatever face was measured and with a pair's two barriers related by its measured gap, and were 0.45 eV off for electrons and 0.53 for holes (root mean square), with the largest misses on wide gaps. Their differences between two substrates under one metal beat predicting none, though for electrons only narrowly without the gaps of over 5 eV, but those between two metals on one substrate didn't: they were 0.44 eV off against 0.38, though 70% of those measured at 0.2 eV or more had the right sign. The works were compared with those of 62 pairs, mostly from liquid drops on ceramics or glass and then raised by 28% (the median by which the solid metals' calculated surface energies exceed their liquids' measured surface tensions), and were 0.76 J/m² too high on average, most of all on nitrides, SiC and diamond, and their differences were worse than predicting none (1.04 against 0.54 J/m²). The dipole is unchecked. Where two metals' barriers were calculated to differ by 0.65 eV or more, the measured difference was typically a third of that, so a ranking of metals is the calculation's, and may not hold in real contacts. The 25 electron barriers that were calculated at 0.6 eV or less, with 1.5 eV or more for holes, were 0.5 eV too low on average. About a fifth of the library was added after this comparison: most of its magnets, ordered alloys and semimetals, every crystal of over 24 atoms, and those with Pr, Nd or a noble gas. Eleven electron barriers with those metals, seven of them Cr's, were then 0.77 eV off, or 0.43 without Cr on BN, which was 2.2 eV too low. Three more were stopped unfinished.", "properties": {"electron barrier": {"bar": "missed, with an error in a change of substrate of 0.63 eV, against a bar of 0.40 and 1.31 for predicting no change", "least_change_taken_as_resolved": "0.65 eV"}, "hole barrier": {"bar": "missed, with an error in a change of substrate of 0.80 eV, against a bar of 0.40 and 1.71 for predicting no change", "least_change_taken_as_resolved": "0.8 eV"}}, "failed": {"a barrier's change between two metals on one substrate": "an error of 0.44 eV, against a bar of 0.40 and 0.38 for predicting no change", "work of separation": "an error in a change of 1.04 J/m², against a bar of 0.45 and 0.54 for predicting no change"}}, "known_limit": "Against measurements of liquid metals on crystals with a gap, this method's works of separation did worse than predicting no change. They are those of ideal, clean faces, and can be many times the measured ones, above all on diamond, SiC and nitrides. Our DFT code often warns that a k-mesh, which is shifted off Γ, lacks the crystal's symmetry. For 107 bulk crystals with that warning, the HSE06 gaps were within 0.1 eV of VASP's. Its effect on the slabs is untested.", "warnings": ["Nothing tests how far the two crystals would react in time, or whether this interface could be grown. Other faces, endings or oxygen contents can give very different values."], "caution": "Some of these results are doubtful; see the notes after them.", "substrate": {"formula": "CdS", "space_group": "F-43m", "lattice_lengths_A": [5.862, 5.862, 5.862], "face": "(110)", "cells_in_the_ending": 1, "outer_planes_before_relaxing": "CdS, CdS at 2.1 Å", "on_the_relaxed_bare_face": "each element's outermost atom lies at a depth of 0.0 Å for S and 0.7 Å for Cd", "hse06_gap_eV": 2.11, "r2scan_rvv10_gap_without_spin_orbit_coupling_eV": 1.5, "spin_orbit_coupling_included": true, "bare_ionisation_energy_eV": 6.69, "bare_electron_affinity_eV": 4.58}, "film": {"formula": "Mo2C", "space_group": "Pbcn", "lattice_lengths_A": [4.721, 6.046, 5.207], "face": "(010)", "cells_in_the_ending": 1, "outer_planes_before_relaxing": "Mo₂C, Mo₂C at 1.5 Å", "on_the_relaxed_bare_face": "each element's outermost atom lies at a depth of 0.0 Å for C and 0.3 Å for Mo", "note": "The lattice lengths are the unstrained crystal's, and the bare levels the strained film's.", "bare_work_function_eV": 4.31}, "fit": "4 cells of Mo₂C(010) on 4 of CdS(110), with [10-1] along [1-1-2], in 97.2 Å² and 184 atoms; the film is strained by +4.0% and −4.9% in the plane and +1.0% along its normal", "values": {"electron_barrier_eV": -0.03, "hole_barrier_eV": 2.14, "work_of_separation_J_per_m2": 1.79, "shortest_distance_across_A": 2.18, "interface_dipole_eV": -0.24}, "standard_errors": {"electron_barrier_eV": 0.2, "hole_barrier_eV": 0.2, "interface_dipole_eV": 0.2}, "definitions": {"electron_barrier_eV": "The substrate's conduction edge less the Fermi level.", "hole_barrier_eV": "The Fermi level less the substrate's valence edge.", "work_of_separation_J_per_m2": "The energy to part the interface into two relaxed slabs, with the film still strained.", "shortest_distance_across_A": "The shortest distance between an atom of the substrate and one of the film.", "interface_dipole_eV": "How far joining raises the film's levels against the substrate's, from where a common vacuum level puts them.", "standard_errors": "Rough allowances for tied endings, a field in a slab, charge in r²SCAN's bands or a semimetal's gap on the k-mesh. They aren't statistical, and leave out the method's own error."}, "search": ["the learned potential PET-MAD, with D3's dispersion, relaxed 32 placings of 2 pairs of endings, and has a work of separation of 1.86 J/m² for this one", "CdS ends, before relaxing and in one cell of its face, in CdS, CdS at 2.1 Å", "Mo₂C ends, before relaxing and in one cell of its face, in Mo₂C, Mo₂C at 1.5 Å"], "other_endings": ["in the same DFT with Mo₂C ending in another arrangement of the same planes, which ranks 0.10 J/m² behind: electron barrier 0.20 eV, hole barrier 1.91 eV, dipole −0.27 eV and work of separation 1.93 J/m², with a bare work function of 4.51 eV for Mo₂C and Mo–S nearest across (its joined cell's furthest atom, of Cd, moved 1.21 Å; less sure, for charge in r²SCAN's own bands, a rearranged joined cell and the start of a reaction or of mixing)"], "bonding": "shortest distance across 2.18 Å (C–Cd, the film's atom first); contacts within 1.17 times their covalent radii and 0.7 Å of both atoms' shortest: C–Cd 2.1 per nm² at 2.18–2.46 Å, Mo–S 8.2 per nm² at 2.35–2.86 Å, Mo–Cd 6.2 per nm² at 2.78–3.04 Å", "structure": {"cell_A": [[4.145, 5.862, 0.0], [-12.435, 5.862, 0.0], [0.0, 0.0, 48.0]], "symbols": "Cd S Cd S Cd S Cd S Cd S Cd S Cd S Cd S Cd S Cd S Cd S Cd S Cd S Cd S Cd S Cd S Cd S Cd S Cd S Cd S Cd S Cd S Cd S Cd S Cd S Cd S Cd S Cd S Cd S Cd S Cd S Cd S Cd S Cd S Cd S Cd S Cd S Cd S Cd S Cd S Cd S Cd S Cd S Cd S C Mo Mo Mo Mo C C Mo Mo Mo Mo C C Mo Mo Mo Mo C C Mo Mo Mo Mo C C Mo Mo Mo Mo C C Mo Mo Mo Mo C C Mo Mo Mo Mo C C Mo Mo Mo Mo C C Mo Mo Mo Mo C C Mo Mo Mo Mo C C Mo Mo Mo Mo C C Mo Mo Mo Mo C C Mo Mo Mo Mo C C Mo Mo Mo Mo C C Mo Mo Mo Mo C C Mo Mo Mo Mo C", "substrate_atoms": 88, "positions_from_the_learned_potential_A": [[-8.28, 6.3, 7.85], [-6.21, 7.45, 7.2], [-6.21, 8.83, 9.3], [-8.28, 10.28, 9.47], [-8.29, 5.91, 11.53], [-6.21, 7.37, 11.44], [-6.22, 8.79, 13.54], [-8.29, 10.26, 13.54], [-8.29, 5.86, 15.62], [-6.22, 7.33, 15.62], [-6.22, 8.79, 17.69], [-8.29, 10.26, 17.69], [-8.29, 5.86, 19.76], [-6.22, 7.33, 19.76], [-6.22, 8.79, 21.83], [-8.29, 10.26, 21.83], [-8.36, 5.86, 23.86], [-6.29, 7.29, 23.88], [-6.25, 8.44, 26.13], [-7.96, 10.33, 25.81], [-8.88, 5.63, 27.82], [-6.33, 6.75, 28.04], [-4.14, 6.3, 7.85], [-2.06, 7.45, 7.2], [-6.21, 2.96, 9.3], [-8.28, 4.42, 9.47], [-4.14, 5.91, 11.53], [-2.07, 7.37, 11.44], [-2.07, 8.79, 13.54], [-8.29, 4.4, 13.54], [-4.15, 5.86, 15.62], [-2.07, 7.33, 15.62], [-2.07, 8.79, 17.69], [-8.29, 4.4, 17.69], [-4.15, 5.86, 19.76], [-2.07, 7.33, 19.76], [-2.07, 8.79, 21.83], [-8.29, 4.4, 21.83], [-4.22, 5.89, 23.85], [-2.14, 7.33, 23.94], [-2.24, 8.75, 26.05], [-8.46, 4.25, 25.82], [-4.31, 5.2, 28.05], [-3.07, 7.54, 28.24], [0.01, 0.44, 7.85], [-10.36, 7.45, 7.2], [2.08, 2.96, 9.3], [0.01, 4.42, 9.47], [0.0, 0.05, 11.53], [-10.36, 7.37, 11.44], [2.07, 2.93, 13.54], [-0.0, 4.4, 13.54], [0.0, 0.0, 15.62], [-10.36, 7.33, 15.62], [2.07, 2.93, 17.69], [-0.0, 4.4, 17.69], [0.0, 0.0, 19.76], [-10.36, 7.33, 19.76], [2.07, 2.93, 21.83], [-0.0, 4.4, 21.83], [-12.32, 5.96, 23.79], [-10.32, 7.49, 24.03], [2.2, 3.38, 25.85], [-0.06, 4.57, 25.91], [-11.72, 5.58, 28.08], [2.55, 4.09, 28.42], [0.01, 6.3, 7.85], [-2.06, 1.59, 7.2], [-2.07, 2.96, 9.3], [-4.14, 4.42, 9.47], [0.0, 5.91, 11.53], [-2.07, 1.51, 11.44], [-2.07, 2.93, 13.54], [-4.15, 4.4, 13.54], [-0.0, 5.86, 15.62], [-2.07, 1.47, 15.62], [-2.07, 2.93, 17.69], [-4.15, 4.4, 17.69], [-0.0, 5.86, 19.76], [-2.07, 1.47, 19.76], [-2.07, 2.93, 21.83], [-4.15, 4.4, 21.83], [-0.02, 5.99, 23.77], [-2.01, 1.47, 23.95], [-2.08, 3.03, 25.91], [-4.28, 4.24, 25.78], [0.08, 5.99, 27.87], [-2.68, 2.26, 28.32], [2.68, 4.2, 40.8], [-1.27, 4.3, 40.47], [1.44, 2.63, 40.47], [-8.59, 9.14, 39.2], [1.5, 5.13, 39.2], [0.09, 3.47, 39.24], [-9.24, 7.86, 37.63], [1.17, 2.62, 37.62], [-1.01, 4.31, 37.61], [1.55, 5.04, 36.15], [-8.64, 9.23, 36.16], [0.6, 1.27, 36.12], [2.67, 4.2, 34.62], [-1.11, 4.34, 34.59], [1.26, 2.59, 34.59], [-8.63, 9.17, 33.15], [1.51, 5.07, 33.16], [0.06, 3.46, 33.14], [-9.26, 7.87, 31.53], [1.19, 2.66, 31.59], [-1.08, 4.22, 31.54], [1.4, 4.89, 30.31], [-8.53, 9.32, 30.25], [0.56, 1.25, 30.0], [-3.54, 7.13, 40.8], [-7.49, 7.24, 40.47], [-4.78, 5.56, 40.47], [-2.37, 6.21, 39.2], [-4.72, 8.06, 39.2], [-6.13, 6.4, 39.24], [-3.03, 4.93, 37.63], [-5.04, 5.56, 37.62], [-7.23, 7.24, 37.61], [-4.67, 7.97, 36.15], [-2.42, 6.3, 36.16], [-5.62, 4.2, 36.12], [-3.55, 7.14, 34.58], [-7.3, 7.26, 34.57], [-4.95, 5.54, 34.58], [-2.4, 6.25, 33.1], [-4.64, 8.02, 33.04], [-6.1, 6.4, 33.1], [-3.03, 4.94, 31.46], [-4.98, 5.66, 31.49], [-7.29, 7.2, 31.59], [-4.9, 7.86, 29.99], [-2.26, 6.43, 30.21], [-5.57, 4.18, 29.98], [-2.5, 2.73, 40.8], [-2.3, 8.7, 40.47], [0.4, 7.03, 40.47], [-1.33, 1.81, 39.2], [-3.68, 3.66, 39.2], [-0.95, 7.86, 39.24], [2.16, 6.39, 37.63], [0.14, 7.02, 37.62], [-2.04, 8.71, 37.61], [-3.63, 3.57, 36.15], [-1.38, 1.9, 36.16], [-0.44, 5.66, 36.12], [-2.52, 2.74, 34.6], [-2.15, 8.74, 34.57], [0.22, 7.0, 34.6], [-1.37, 1.84, 33.13], [-3.66, 3.62, 33.11], [-0.97, 7.88, 33.13], [2.14, 6.38, 31.54], [0.16, 7.04, 31.61], [-2.08, 8.68, 31.54], [-3.75, 3.43, 30.24], [-1.27, 1.95, 30.23], [-0.44, 5.64, 30.02], [-8.72, 5.67, 40.8], [3.91, 5.77, 40.47], [-5.81, 9.96, 40.47], [-7.55, 4.74, 39.2], [-9.9, 6.59, 39.2], [-7.17, 10.8, 39.24], [-4.06, 9.33, 37.63], [-6.08, 9.95, 37.62], [-8.26, 11.64, 37.61], [-9.85, 6.5, 36.15], [-7.6, 4.83, 36.16], [-6.65, 8.6, 36.12], [-8.71, 5.65, 34.6], [4.1, 5.8, 34.58], [-5.97, 9.91, 34.57], [-7.58, 4.8, 33.07], [-9.87, 6.54, 33.14], [-7.15, 10.77, 33.12], [-4.04, 9.34, 31.37], [-5.97, 10.04, 31.5], [-8.32, 11.56, 31.59], [-10.0, 6.41, 30.25], [-7.38, 5.01, 30.21], [-6.71, 8.64, 30.13]], "relaxed_positions_A": [[-8.28, 6.3, 7.85], [-6.21, 7.45, 7.2], [-6.21, 8.83, 9.3], [-8.28, 10.28, 9.47], [-8.29, 5.91, 11.53], [-6.21, 7.37, 11.44], [-6.22, 8.79, 13.54], [-8.29, 10.26, 13.54], [-8.29, 5.86, 15.62], [-6.22, 7.33, 15.62], [-6.22, 8.79, 17.69], [-8.29, 10.26, 17.69], [-8.29, 5.86, 19.76], [-6.22, 7.33, 19.76], [-6.22, 8.79, 21.83], [-8.29, 10.26, 21.83], [-8.36, 5.86, 23.89], [-6.3, 7.3, 23.9], [-6.3, 8.38, 26.24], [-8.03, 10.3, 25.89], [-8.86, 5.66, 27.81], [-6.17, 6.62, 28.09], [-4.14, 6.3, 7.85], [-2.06, 7.45, 7.2], [-6.21, 2.96, 9.3], [-8.28, 4.42, 9.47], [-4.14, 5.91, 11.53], [-2.07, 7.37, 11.44], [-2.07, 8.79, 13.54], [-8.29, 4.4, 13.54], [-4.15, 5.86, 15.62], [-2.07, 7.33, 15.62], [-2.07, 8.79, 17.69], [-8.29, 4.4, 17.69], [-4.15, 5.86, 19.76], [-2.07, 7.33, 19.76], [-2.07, 8.79, 21.83], [-8.29, 4.4, 21.83], [-4.21, 5.92, 23.86], [-2.14, 7.37, 23.95], [-2.22, 8.86, 26.07], [-8.52, 4.23, 25.8], [-3.94, 5.27, 28.04], [-2.97, 7.86, 28.39], [0.01, 0.44, 7.85], [-10.36, 7.45, 7.2], [2.08, 2.96, 9.3], [0.01, 4.42, 9.47], [0.0, 0.05, 11.53], [-10.36, 7.37, 11.44], [2.07, 2.93, 13.54], [0.0, 4.4, 13.54], [0.0, 0.0, 15.62], [-10.36, 7.33, 15.62], [2.07, 2.93, 17.69], [0.0, 4.4, 17.69], [0.0, 0.0, 19.76], [-10.36, 7.33, 19.76], [2.07, 2.93, 21.83], [0.0, 4.4, 21.83], [-12.32, 5.91, 23.85], [-10.34, 7.47, 24.01], [2.15, 3.31, 25.89], [-0.1, 4.51, 25.87], [-11.78, 5.46, 28.21], [2.39, 3.7, 28.48], [0.01, 6.3, 7.85], [-2.06, 1.59, 7.2], [-2.07, 2.96, 9.3], [-4.14, 4.42, 9.47], [0.0, 5.91, 11.53], [-2.07, 1.51, 11.44], [-2.07, 2.93, 13.54], [-4.15, 4.4, 13.54], [0.0, 5.86, 15.62], [-2.07, 1.47, 15.62], [-2.07, 2.93, 17.69], [-4.15, 4.4, 17.69], [0.0, 5.86, 19.76], [-2.07, 1.47, 19.76], [-2.07, 2.93, 21.83], [-4.15, 4.4, 21.83], [-0.05, 5.98, 23.79], [-2.02, 1.43, 23.91], [-2.09, 2.93, 25.94], [-4.22, 4.26, 25.75], [-0.2, 5.93, 27.87], [-2.73, 2.14, 28.29], [2.69, 4.21, 40.81], [-1.26, 4.31, 40.48], [1.45, 2.64, 40.48], [-8.58, 9.14, 39.21], [1.51, 5.13, 39.22], [0.09, 3.48, 39.26], [-9.24, 7.87, 37.64], [1.18, 2.63, 37.63], [-1.0, 4.32, 37.63], [1.56, 5.05, 36.17], [-8.63, 9.24, 36.17], [0.61, 1.28, 36.13], [2.68, 4.2, 34.6], [-1.09, 4.33, 34.62], [1.25, 2.61, 34.62], [-8.63, 9.17, 33.14], [1.52, 5.08, 33.14], [0.06, 3.47, 33.14], [-9.26, 7.85, 31.53], [1.19, 2.65, 31.59], [-1.04, 4.22, 31.53], [1.43, 4.91, 30.3], [-8.55, 9.27, 30.27], [0.55, 1.28, 29.99], [-3.53, 7.14, 40.81], [-7.48, 7.24, 40.48], [-4.77, 5.57, 40.48], [-2.36, 6.21, 39.21], [-4.71, 8.07, 39.22], [-6.12, 6.41, 39.26], [-3.02, 4.94, 37.64], [-5.04, 5.56, 37.63], [-7.22, 7.25, 37.63], [-4.66, 7.98, 36.17], [-2.41, 6.3, 36.17], [-5.61, 4.21, 36.13], [-3.53, 7.15, 34.56], [-7.28, 7.26, 34.61], [-4.97, 5.57, 34.62], [-2.38, 6.26, 33.09], [-4.62, 8.06, 33.04], [-6.1, 6.42, 33.1], [-3.0, 4.94, 31.5], [-4.95, 5.68, 31.51], [-7.28, 7.19, 31.55], [-4.86, 7.9, 30.04], [-2.26, 6.39, 30.2], [-5.52, 4.23, 30.0], [-2.5, 2.74, 40.81], [-2.3, 8.71, 40.48], [0.41, 7.04, 40.48], [-1.32, 1.82, 39.21], [-3.67, 3.67, 39.22], [-0.94, 7.87, 39.26], [2.16, 6.4, 37.64], [0.14, 7.03, 37.63], [-2.04, 8.71, 37.63], [-3.63, 3.58, 36.17], [-1.38, 1.91, 36.17], [-0.43, 5.67, 36.13], [-2.52, 2.75, 34.58], [-2.11, 8.74, 34.61], [0.21, 7.02, 34.61], [-1.36, 1.83, 33.14], [-3.67, 3.65, 33.12], [-0.95, 7.89, 33.11], [2.14, 6.4, 31.54], [0.15, 7.04, 31.58], [-2.06, 8.72, 31.52], [-3.68, 3.5, 30.24], [-1.29, 1.95, 30.27], [-0.43, 5.63, 30.02], [-8.71, 5.67, 40.81], [3.92, 5.78, 40.48], [-5.8, 9.97, 40.48], [-7.54, 4.75, 39.21], [-9.89, 6.6, 39.22], [-7.16, 10.8, 39.26], [-4.05, 9.33, 37.64], [-6.07, 9.96, 37.63], [-8.25, 11.64, 37.63], [-9.84, 6.51, 36.17], [-7.59, 4.84, 36.17], [-6.65, 8.6, 36.13], [-8.71, 5.66, 34.58], [4.11, 5.79, 34.61], [-5.99, 9.94, 34.61], [-7.57, 4.78, 33.09], [-9.88, 6.55, 33.13], [-7.15, 10.77, 33.09], [-4.02, 9.39, 31.37], [-5.98, 10.06, 31.46], [-8.3, 11.57, 31.57], [-10.01, 6.44, 30.21], [-7.34, 5.04, 30.17], [-6.69, 8.63, 30.09]], "largest_force_eV_per_A": 0.078}, "notes_on_the_results": {"warnings": ["The Fermi level has reached r²SCAN's own conduction band, whose carriers hold it back, so the barriers are less sure. The edges are read just behind the relaxed atoms.", "A negative barrier's size isn't reliable, since the edges were corrected after the charge had settled, and the k-mesh misses the band's extremum. It means that there is little or no barrier, and that the other is about the gap.", "The joined cell has rearranged, moving an atom of S in CdS by 2.3 Å, and another search could end elsewhere.", "The comparison with measurements ranked the pairs of endings by their works of separation less the learned potential's costs of cutting their faces, and wasn't repeated with this ranking."]}, "run_times": ["structure search with the learned potential PET-MAD and D3 (184 atoms): 404 s on 16 vCPUs (AMD EPYC).", "r²SCAN+rVV10 potentials and edges of a bulk crystal in our DFT code (2 atoms): 13 s on 16 vCPUs (Intel Xeon).", "HSE06 band edges of a bulk crystal in our DFT code (2 atoms): 7 s on 16 vCPUs (Intel Xeon).", "r²SCAN+rVV10 relaxation of a slab in our DFT code, 5 runs (88 to 184 atoms): 51 to 1,797 s each on 16 vCPUs (AMD EPYC, Intel Xeon).", "r²SCAN+rVV10 single point of a slab in our DFT code, 2 runs (184 atoms): 375 to 611 s each on 60 vCPUs (Intel Xeon).", "r²SCAN+rVV10 single point of a slab in our DFT code, 3 runs (88 to 96 atoms): 133 to 283 s each on 16 vCPUs (AMD EPYC, Intel Xeon).", "r²SCAN+rVV10 single points of two or three slabs that differ in their far faces, for the ranking, in our DFT code (24 to 36 atoms): 245 s on 16 vCPUs (Intel Xeon).", "HSE06 band edges of CdS, at listed points and over the zone, in our DFT code (2 atoms): 10 s on 16 vCPUs (AMD EPYC)."]}